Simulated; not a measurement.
{"formula": "BaCu4Te3", "space_group": "Cmcm", "property": "band gap", "method": {"name": "HSE06, without phonons or spin–orbit coupling, but for the values that name the coupling", "program": "dft", "known_error": "In our tests on 80 compounds of Cu or Ag, HSE06 missed the measured gap by 0.35 eV on average, and was usually too narrow."}, "notes": ["The change that spin–orbit coupling makes to the gap is from HSE06 made self-consistent with it.", "Coordinates of k are in the reciprocal axes of the conventional cell."], "values": {"band_gap_eV": 0.51, "gap_type": "indirect", "valence_top_at": "Γ", "conduction_bottom_at": "zone-boundary point k = (0, 1, 0)", "least_direct_gap_eV": 0.73, "least_direct_gap_at": "Γ", "band_gap_with_spin_orbit_eV": 0.39, "least_direct_gap_with_spin_orbit_eV": 0.61}, "structure": {"cell": {"a": 4.367, "b": 15.91, "c": 10.908}, "sites": [["Ba", "4c", 0, 0.2403, 0.25], ["Cu", "8f", 0, 0.0191, 0.114], ["Cu", "8f", 0, 0.441, 0.086], ["Te", "4c", 0, 0.5617, 0.25], ["Te", "8f", 0, 0.1456, 0.5512]], "relaxed_in": "r²SCAN", "starting_structure": "a guess, made by putting other elements into another crystal's structure, and relaxing or resizing it with learned potentials"}, "ground_state": {"method": "r²SCAN", "program": "dft", "energy_above_hull_meV_per_atom": 25, "band_gap_eV": 0.07, "band_gap_with_spin_orbit_eV": 0.0, "magnetic_order": "none"}, "run_times": {"this_property": ["HSE06 single point with band energies, 6 runs (16 atoms): from 20 s (12 k-points, bands at 5 k-points) to 60 s (48 k-points, bands at 4 k-points) on 16 vCPUs (AMD EPYC), summing to 4.2 min.", "HSE06 single point, 3 runs (16 atoms): from 15 s (12 k-points) to 47 s (48 k-points) on 16 vCPUs (AMD EPYC), summing to 96 s.", "HSE06+SOC single point (16 atoms, 24 k-points): 3.0 min on 32 vCPUs (AMD EPYC).", "HSE06+SOC single point with band energies (16 atoms, 24 k-points, bands at 4 k-points): 6.6 min on 16 vCPUs (AMD EPYC).", "Together these used 4.9 vCPU-hours."]}}